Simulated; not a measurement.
{"formula": "K5GaSn2", "space_group": "P2_1/m", "property": "orbital make-up of the electronic states", "method": {"name": "r²SCAN, with Löwdin's projections of the states", "program": "our DFT code", "known_error": "In our tests on 61 crystals, our DFT code and VASP agreed within 0.05 eV on a centre and 1 point on a share nine times in ten, but another choice of orbitals often changes a share by 10 to 60% of itself, and typically moves a centre by 0.1 eV, or by 0.3 for an early metal's d and 0.7 for a metal's p."}, "notes": ["Our DFT code projects the states on free atoms' orbitals, made orthogonal by Löwdin's method, and our own script averages over energy, so counts and shares are approximate.", "A shell's centre is the mean energy of the middle 80% of its filled states, over all its element's atoms, and its marks are the means around their 10% and 90% points. Its count includes its share of the bonds, so a formally empty shell has one too.", "Energies are from the valence-band top, and states are counted down to −17 eV. A shell may have gaps between its marks, so its centre is a mean and needn't be a level. Weight in a distant band can pull a mark far out, and the centre too.", "The shares of the highest filled and the lowest empty state are means over any states that are degenerate with them. Those within 0.3 eV can differ, since a flatter band nearby can outweigh that state.", "These states are calculated without spin–orbit coupling, which would split Sn 5p."], "caution": "Some of these results are doubtful; see the notes after them.", "structure": {"cell": {"a": 6.403, "b": 10.92, "c": 9.879, "beta": 100.8}, "sites": [["K", "2e", 0.049, 0.25, 0.4939], ["K", "4f", 0.1919, 0.5818, 0.8945], ["K", "4f", 0.4024, 0.5781, 0.3064], ["Ga", "2e", 0.3081, 0.25, 0.1041], ["Sn", "2e", 0.1236, 0.25, 0.8533], ["Sn", "2e", 0.5111, 0.25, 0.3507]], "relaxed_in": "r²SCAN", "starting_structure": "a guess, made by putting other elements into another crystal's structure, and relaxing or resizing it with learned potentials"}, "values": {"filled_shells": {"K 3p": {"electrons_per_atom": 6.0, "centre_eV": -15.46, "lower_mark_eV": -15.6, "upper_mark_eV": -15.3}, "Ga 4s": {"electrons_per_atom": 1.3, "centre_eV": -6.15, "lower_mark_eV": -7.8, "upper_mark_eV": -4.0}, "Ga 4p": {"electrons_per_atom": 2.3, "centre_eV": -2.12, "lower_mark_eV": -6.6, "upper_mark_eV": -0.9}, "Sn 5s": {"electrons_per_atom": 1.6, "centre_eV": -6.37, "lower_mark_eV": -7.7, "upper_mark_eV": -3.8}, "Sn 5p": {"electrons_per_atom": 3.6, "centre_eV": -0.91, "lower_mark_eV": -3.1, "upper_mark_eV": -0.1}}, "shares_within_0.3_eV_of_the_valence_band_top_percent": {"Sn 5p": 87, "Ga 4p": 1, "the rest": 12}, "shares_within_0.3_eV_of_the_conduction_band_bottom_percent": {"Sn 5s": 18, "Ga 4p": 16, "Sn 5p": 9, "the rest": 57}, "shares_of_the_highest_filled_state_percent": {"Sn 5p": 93, "Ga 4p": 1, "the rest": 6}, "shares_of_the_lowest_empty_state_percent": {"Sn 5s": 28, "Sn 5p": 5, "the rest": 67}}, "ground_state": {"method": "r²SCAN", "program": "our DFT code", "energy_above_hull_meV_per_atom": 0, "magnetic_order": "none"}, "notes_on_the_results": {"notes": ["The highest energy at which K 3p holds most of the states is −15.24 eV, and the next band begins 0.15 eV above that.", "The rest of the states lies in shells that aren't named, such as most elements' outer s, or in no orbital, as between the atoms. At the conduction-band bottom it is so large that the named shells are a poor description. Most metals' empty p shells aren't projected on, so their neighbours' counts and shares take in part of that weight.", "The remaining notes are on the crystal's structure and ground state.", "In r²SCAN, a gap as narrow as this crystal's is often half the real one, or less."]}, "run_times": {"this_property": ["Our DFT code, r²SCAN single point with density of states (16 atoms, 45 k-points, 270-point k-mesh for the density of states): 48 s on 16 vCPUs (AMD EPYC)."]}}